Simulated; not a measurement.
{"material": "amorphous Si₆₂Al₂₃Ta₁₅ oxynitride with 10% N", "family": "silicate, aluminate and oxynitride glasses", "design": {"Al": 23, "Mg": 0, "Sr": 0, "La": 0, "Y": 0, "Sc": 0, "Ta": 15, "Ti": 0, "nitrogen": 10}, "nominal_atomic_percent": {"Si": 21.63, "Al": 8.02, "Ta": 5.23, "O": 58.6, "N": 6.51}, "method": "One small cell of this glass, which a learned potential quenched from the melt. r²SCAN in the DFT code relaxed the atoms without spin, in a cell whose volume the potential had set, and HSE06 was run on the result. A gap lies between a cell's highest filled and lowest empty levels at Γ, so tail and defect states count. The formation energy is from the elements' crystals and O₂ and N₂ molecules, with no correction. The quench is many orders of magnitude faster than any real melt's, and the glass has no hydrogen or pores, so a deposited film may be denser or lighter. This composition may crystallise, unmix or lose nitrogen when it is really melted.", "check_against_measurements": "None of these values has been checked against measurements.", "atoms_in_the_cell": {"Al": 7, "N": 5, "O": 47, "Si": 17, "Ta": 4}, "shows_crystalline_order": false, "formation_energy_ev_per_atom": -2.745, "r2scan_gap_ev": 3.151, "hse06_gap_ev": 4.152, "relaxation": {"converged": true, "steps": 11, "energy_change_ev": -0.186, "largest_force_left_ev_per_angstrom": 0.036}, "structure_from_the_learned_potential": {"cubic_cell_side_angstrom": 10.466, "positions_angstrom": {"Al": [[4.037, 0.788, 5.354], [7.904, 9.149, 2.213], [8.526, 7.95, 10.389], [4.948, 5.937, 4.214], [1.081, 1.54, 9.34], [3.169, 7.297, 0.746], [0.123, 8.035, 5.1]], "N": [[9.979, 6.05, 7.992], [1.386, 4.027, 5.816], [1.504, 2.587, 0.464], [6.443, 10.108, 3.086], [9.994, 8.46, 9.48]], "O": [[5.361, 0.235, 0.421], [2.981, 6.168, 7.293], [8.206, 2.269, 7.195], [5.709, 4.807, 3.175], [7.955, 6.482, 9.689], [10.4, 1.811, 5.722], [4.712, 6.624, 0.33], [3.373, 1.358, 2.135], [8.039, 1.685, 4.564], [5.2, 5.749, 5.92], [0.782, 9.022, 1.31], [6.154, 4.356, 0.554], [0.788, 6.402, 5.31], [9.838, 1.644, 9.236], [4.2, 9.812, 4.208], [4.398, 10.423, 6.838], [8.793, 8.154, 4.836], [4.919, 7.83, 7.551], [8.242, 8.078, 7.441], [3.659, 8.76, 1.66], [5.399, 1.621, 4.643], [0.881, 9.001, 3.916], [1.753, 3.386, 2.975], [1.564, 10.401, 9.685], [1.428, 4.556, 8.796], [6.331, 9.784, 8.55], [0.319, 8.376, 6.816], [9.242, 10.033, 2.67], [1.655, 2.084, 7.781], [2.184, 5.896, 1.308], [8.498, 3.911, 9.146], [2.179, 7.855, 9.906], [8.148, 4.745, 2.163], [3.179, 5.755, 3.977], [2.558, 1.609, 5.339], [9.984, 5.372, 0.35], [7.326, 1.474, 9.628], [5.265, 5.377, 8.553], [5.614, 7.543, 3.821], [6.707, 2.475, 2.43], [6.418, 9.137, 5.826], [3.719, 4.213, 10.264], [7.537, 9.386, 0.404], [8.653, 10.377, 6.317], [0.926, 0.883, 2.613], [10.461, 5.672, 2.945], [8.629, 7.399, 1.691]], "Si": [[4.634, 6.235, 7.321], [8.483, 2.321, 8.812], [1.424, 2.313, 6.219], [1.028, 8.97, 10.147], [0.36, 9.836, 2.649], [6.688, 1.467, 3.717], [5.4, 9.32, 7.338], [9.087, 5.389, 9.339], [9.289, 5.819, 1.839], [5.658, 9.046, 4.273], [1.857, 2.039, 2.038], [6.675, 0.048, 9.951], [8.124, 8.898, 6.078], [9.811, 7.78, 7.948], [6.635, 4.11, 2.094], [5.044, 5.192, 10.165], [8.862, 1.461, 5.949]], "Ta": [[4.469, 10.321, 2.038], [1.896, 4.443, 0.116], [1.525, 4.998, 3.999], [1.249, 5.487, 7.088]]}}, "structure_relaxed_by_dft": {"cubic_cell_side_angstrom": 10.466, "positions_angstrom": {"Al": [[4.027, 0.804, 5.325], [7.925, 9.124, 2.223], [8.527, 7.932, 10.372], [4.986, 5.898, 4.237], [1.11, 1.54, 9.314], [3.132, 7.281, 0.792], [0.152, 8.04, 5.1]], "N": [[9.952, 6.05, 7.981], [1.392, 4.038, 5.794], [1.512, 2.616, 0.451], [6.489, 10.078, 3.112], [9.994, 8.472, 9.482]], "O": [[5.391, 0.239, 0.497], [2.988, 6.154, 7.339], [8.173, 2.239, 7.21], [5.749, 4.755, 3.207], [7.926, 6.453, 9.71], [10.391, 1.814, 5.744], [4.7, 6.621, 0.434], [3.357, 1.357, 2.132], [8.016, 1.716, 4.582], [5.215, 5.78, 5.952], [0.769, 8.998, 1.333], [6.079, 4.319, 0.559], [0.876, 6.421, 5.259], [9.861, 1.618, 9.191], [4.221, 9.795, 4.204], [4.43, 0.016, 6.824], [8.813, 8.129, 4.84], [4.86, 7.873, 7.554], [8.246, 8.098, 7.453], [3.628, 8.803, 1.683], [5.36, 1.621, 4.53], [0.89, 9.048, 3.938], [1.766, 3.376, 2.984], [1.579, 10.405, 9.727], [1.352, 4.543, 8.743], [6.288, 9.794, 8.591], [0.35, 8.332, 6.826], [9.232, 10.053, 2.678], [1.704, 2.051, 7.75], [2.175, 5.854, 1.349], [8.497, 3.888, 9.174], [2.169, 7.843, 9.938], [8.133, 4.745, 2.094], [3.219, 5.725, 3.961], [2.536, 1.6, 5.28], [10.01, 5.394, 0.319], [7.347, 1.462, 9.659], [5.299, 5.459, 8.594], [5.623, 7.529, 3.832], [6.749, 2.444, 2.394], [6.42, 9.124, 5.847], [3.651, 4.297, 10.173], [7.547, 9.37, 0.41], [8.688, 10.36, 6.273], [0.906, 0.896, 2.588], [10.429, 5.667, 2.944], [8.645, 7.403, 1.678]], "Si": [[4.632, 6.26, 7.348], [8.501, 2.301, 8.814], [1.424, 2.311, 6.201], [1.028, 8.973, 10.169], [0.355, 9.843, 2.65], [6.708, 1.457, 3.691], [5.378, 9.347, 7.347], [9.071, 5.382, 9.317], [9.298, 5.81, 1.808], [5.679, 9.033, 4.28], [1.836, 2.049, 2.021], [6.677, 0.048, 9.985], [8.136, 8.889, 6.068], [9.811, 7.779, 7.956], [6.635, 4.084, 2.074], [5.01, 5.219, 10.186], [8.849, 1.466, 5.958]], "Ta": [[4.454, 10.336, 2.088], [1.835, 4.477, 0.074], [1.544, 5.007, 3.953], [1.244, 5.525, 7.063]]}}, "run_times": ["a learned potential's quench at 7 K/ps in LAMMPS, 4 melts to a run, 4 runs (399 to 401 atoms): 2,999 to 4,871 s each on 4 vCPUs (AMD EPYC).", "a learned potential's quench of 6 small cells in LAMMPS (80 atoms): 181 s on 4 vCPUs (AMD EPYC).", "r²SCAN relaxation, 6 runs (80 to 81 atoms): 26 to 69 s each on 16 vCPUs (AMD EPYC, Intel Xeon).", "r²SCAN single point, 6 runs (80 to 81 atoms): 7 to 16 s each on 16 vCPUs (AMD EPYC, Intel Xeon).", "HSE06 single point, 6 runs (80 to 81 atoms): 14 to 23 s each on 16 vCPUs (AMD EPYC, Intel Xeon)."]}